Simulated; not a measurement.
{"title": "Electromigration barriers: the divacancy in Mo3Si", "crystal": {"formula": "Mo3Si", "structure": "A15", "space group": "Pm-3n (223)", "r²SCAN conventional cell's edges in Å, and its angles": [4.884, 4.884, 4.884, 90.0, 90.0, 90.0]}, "method": "Plane-wave PAW DFT in our DFT code, in a periodic cell of 128 sites, at the perfect crystal's lattice at 0 K, with no spin–orbit coupling or zero-point energy. The learned potential PET-MAD proposed the starting structures, and gives none of the values. Structures and vibrations are r²SCAN's, without spin, with 0.25 eV of Gaussian smearing and k-points about 0.23 Å⁻¹ apart. Energies are single points on an interpolated mesh that is three times as fine, extrapolated from 0.15 eV of smearing to none, each with a search for lower electronic and magnetic states at 0.32 Å⁻¹. PBEsol and RPBE take those structures, scaled to their own volumes of the crystal. The smooth cutoff's middle is 450 eV in r²SCAN and 360 eV in the others. Each energy is corrected to zero pressure, by r²SCAN's stress and bulk modulus. The vibrations of form 2 and the saddle of hop 3 were run separately, in 41 minutes on an H100, and aren't among its listed runs.", "lab_check": "This method missed its lab check. The main method differed from the measured values of 12 energies of vacancies' formation and migration by 12% on average; 5 elements' activation energies of self-diffusion by 3% on average; 5 elements' diffusion coefficients at high temperatures by a factor of 6.9 on average (all too low); 7 tracers' activation energies in compounds by 27% on average (5 too high); and 4 tracers' diffusion coefficients in compounds by a factor of 110 on average (all too low). Those are in Al, Co, Cu, Mo, MoSi2, Ni2Si, Ni3Al, NiAl, TiAl and W, and we found no firm value for Ru, Rh or Ir. Only the compounds' tracers were outside our limits. Compounds were taken as exactly stoichiometric, though a slight excess of one element can move their energies by more than these misses.", "our_tests": "In r²SCAN, in five or six crystals of high symmetry, cells of over twice the size moved 24 single defects' formation energies by 2% on average (0.13 eV at most), and 10 vacancies' barriers by 2% (0.08 eV). One of those cells' 9 searches for an interstitial missed its lowest form, by 0.2 eV. Denser k-points moved such energies by under 1% on average, and prefactors by up to threefold. A second search, on another potential, repeated 20 of 20 defects' barriers, and VASP's single points differed on 13 by under 1% on average (0.04 eV at most). A search can still miss a lower form or route. ", "about": "As this defect travels it carries 1 Mo atom the other way and 1 Si atom the other way. A migration barrier is the highest saddle of the lowest route found on which the defect advances without end, over the lowest form that has the same atoms, which needn't lie on that route. How much it carries depends on its number too, so the activation energy adds its formation energy, with atoms taken from or given to the bulk. That is an effective energy at 300 °C, with the chemical potentials that the bulk's single defects set at the exact composition. Rates are from classical harmonic transition-state theory, with the forms in equilibrium with each other, and are poor for barriers under about 0.15 eV. All methods use r²SCAN's vibrations of all the free atoms, in which any mode under 1.0 THz counts as that, but for a saddle's unstable one. Diffusion is that of a walk on the listed hops. A hop with no prefactor of its own takes that of r²SCAN's limiting one, and a form with no vibrations of its own takes the entropy of r²SCAN's lowest. The walk's count of parallel paths can be threefold off. The temperatures stand for a working chip, an accelerated test and the hottest step in making its wiring, at zero pressure. The current's force isn't calculated here. Lengths are in Å, volumes in Å³, charges in e and moments in μB. Bader charges are rough, and are left out where the program found their basins unstable.", "search": {"about": "The potential tried hops of near atoms of either element into an empty site, and of two in a chain where one alone fell back. The defect had to stay within about 5 Å across, with at most three further misplaced atoms or empty sites. It sought no saddle over 7 eV. r²SCAN screened the likely hops by single points, and refined the lowest routes by climbing-image elastic bands.", "on the potential": {"forms": 95, "elastic bands": 284}, "in r²SCAN": {"single points": 29, "relaxations": 4, "elastic bands": 5}}, "effective formation energy of its lowest form, eV": {"r²SCAN": 5.19, "PBEsol": 5.28, "RPBE": 4.78, "spread": "0.49 eV, or 10% of their mean size"}, "binding energy of form 1 against its parts far apart (Si vacancy and Mo vacancy), in eV, positive if bound": {"r²SCAN": -0.14, "PBEsol": -0.13, "RPBE": -0.12}, "supercell": [[9.7678, 9.7678, 0.0], [9.7678, 0.0, 9.7678], [9.7678, 0.0, -9.7678]], "perfect crystal, in r²SCAN": {"Si": {"mean Bader charge": -0.62, "mean Bader volume": 14.5}, "Mo": {"mean Bader charge": 0.21, "mean Bader volume": 14.6}}, "forms, with energies over each method's lowest": [{"form": 1, "energy, eV": {"r²SCAN": 0.0, "PBEsol": 0.0, "RPBE": 0.0}, "in r²SCAN": {"parts": [{"part": "Si vacancy", "neighbours": {"Mo": "1 at 2.65, 4 at 2.69, 6 at 2.71, 1 at 2.79"}, "neighbours in the perfect cell": {"Mo": "12 at 2.73"}, "neighbours' mean Bader charges": {"Mo": 0.17}}, {"part": "Mo vacancy", "neighbours": {"Mo": "1 at 2.25, 1 at 2.28, 8 at 3.00", "Si": "4 at 2.67"}, "neighbours in the perfect cell": {"Mo": "2 at 2.44, 8 at 2.99", "Si": "4 at 2.73"}, "neighbours' mean Bader charges": {"Mo": 0.21, "Si": -0.62}}], "the parts' distances from each other": [4.4], "structure": {"elements, in order": "Si31Mo95", "positions": [[12.1708, 2.4419, -7.3663], [0.0008, 0.0411, 0.0395], [7.3434, 2.4419, -2.4678], [4.8824, -0.0025, -4.8861], [7.3334, 2.4419, 2.4687], [4.8839, -0.0016, 0.0032], [4.886, 0.002, 4.8852], [17.0931, 7.3263, -7.3271], [4.8839, 4.8854, 0.0032], [12.215, 2.4419, -2.4655], [9.769, 0.0191, -4.9026], [12.204, 2.442, 2.4437], [9.7698, 0.004, -0.0033], [12.1627, 2.442, 7.3449], [9.7653, 0.0168, 4.9127], [12.2101, 7.3265, -2.4418], [9.769, 4.8648, -4.9025], [12.2097, 7.3254, 2.4408], [9.7697, 4.88, -0.0033], [21.978, 7.3252, -2.4418], [9.7652, 4.867, 4.9127], [17.1322, 2.4421, 2.3756], [14.6547, 0.0023, -0.0014], [17.0933, 7.3033, -2.4415], [14.6539, 4.8818, -4.8827], [17.0931, 7.3255, 2.4408], [14.6545, 4.8817, -0.0015], [17.0934, 7.3484, 7.3264], [14.6502, 4.8864, 4.8818], [21.9775, 7.3263, 2.4408], [19.5364, 4.843, 0.0394], [9.7628, 2.4421, -6.2972], [21.9907, 3.6578, -0.0058], [2.4551, 1.2258, -0.0058], [3.6678, -0.0007, 2.4385], [10.9856, -0.0061, -7.3168], [14.6484, 2.4419, 6.0992], [4.8966, 2.4419, -1.2233], [17.0877, 3.6669, 4.8608], [7.32, 1.2166, -4.9072], [8.5486, 0.0031, -2.4531], [6.1058, 0.0015, -2.4421], [4.8947, 2.442, 1.2194], [14.6482, 2.442, -6.0976], [7.3304, 3.6621, -0.0052], [7.3305, 1.222, -0.0053], [8.5479, 0.0042, 2.447], [6.1093, 0.002, 2.4435], [14.672, 2.4419, -3.6563], [14.6675, 2.4419, -1.2341], [17.0994, 3.6486, -4.844], [7.3316, 1.2347, 4.924], [8.5317, 0.0248, 7.3511], [15.8832, 0.0235, -2.4409], [24.4198, 7.3256, 1.2218], [14.6523, 7.326, -6.1044], [26.861, 8.5542, 0.0049], [7.3272, 6.1076, -0.0041], [8.5477, 4.8798, 2.4468], [15.8769, 4.882, -7.3245], [9.7687, 2.4418, -3.7797], [9.7681, 2.442, -1.2536], [12.2138, 3.6649, -4.9068], [12.2138, 1.2188, -4.9068], [13.4398, 0.0022, -2.4443], [10.9926, 0.0069, -2.4537], [9.7654, 2.442, 1.2249], [9.7697, 2.4419, 3.7046], [12.2066, 3.6593, -0.0057], [12.2067, 1.2245, -0.0057], [13.4273, 0.0024, 2.4438], [10.9856, 0.005, 2.447], [9.734, 2.4419, 6.2196], [19.5176, 2.4422, -1.0581], [12.2024, 3.6605, 4.897], [12.2025, 1.2233, 4.897], [3.6592, 0.0033, -2.4408], [10.9824, -0.0054, 7.3497], [19.5343, 7.326, 6.1104], [9.7672, 7.3319, -1.2194], [21.9756, 8.5483, 4.885], [12.209, 6.1059, -4.8839], [13.4395, 4.8816, -2.4444], [10.9923, 4.877, -2.4538], [9.7667, 7.3204, 1.2276], [19.5347, 7.3138, -6.1029], [12.2115, 8.5409, 0.0037], [12.2086, 6.1022, -0.0026], [13.4271, 4.8815, 2.4439], [10.9854, 4.879, 2.4469], [19.5343, 7.3256, -3.6575], [19.5352, 7.32, -1.2195], [21.9769, 8.5458, -4.8839], [12.2076, 6.1033, 4.885], [13.4269, 4.8805, 7.3271], [20.75, 4.8892, -2.4184], [14.6485, 2.4419, 1.2035], [14.6559, 2.4419, 3.6552], [17.0914, 3.6457, -0.0411], [17.0915, 1.239, -0.0409], [8.5483, -0.0061, -7.3172], [15.868, 0.0003, 2.4376], [14.6522, 7.3253, -3.6612], [14.6522, 7.3264, -1.2221], [17.0936, 8.5412, -4.8824], [17.0961, 6.091, -4.8836], [18.2991, 4.859, -2.4172], [15.8829, 4.8602, -2.4413], [14.6519, 7.3262, 1.2218], [14.6523, 7.3257, 3.6636], [17.095, 8.5444, -0.0041], [17.0932, 6.0981, 0.0049], [18.3159, 4.8904, 2.4505], [15.8679, 4.8837, 2.4376], [14.6521, 7.3264, 6.1067], [24.4201, 7.3253, -1.222], [17.0962, 8.5602, 4.8843], [17.0935, 6.1101, 4.8855], [8.5484, 4.8806, -2.4531], [15.8735, 4.8823, 7.3258], [19.5346, 7.3317, 1.2276], [19.5348, 7.3379, 3.665], [21.9766, 8.5494, -0.0026], [21.9794, 6.1107, 0.0037], [13.4353, 4.8846, -7.3294], [20.7533, 4.8899, 2.4509]]}}}, {"form": 2, "energy, eV": {"r²SCAN": 0.11, "PBEsol": 0.11, "RPBE": 0.1}, "in r²SCAN": {"parts": ["Si vacancy", "Mo vacancy"], "the parts' distances from each other": [2.73], "its vibrations' entropy over form 1's, with thermal expansion, in k": -0.3, "its share of these defects at 300 °C": 0.08}}, {"form": 3, "energy, eV": {"r²SCAN": 0.69, "PBEsol": 0.71, "RPBE": 0.57}, "in r²SCAN": {"parts": ["Mo vacancy", "Mo vacancy", "Mo on Si's site"], "the parts' distances from each other, from an antisite's lattice site": [2.99, 2.73, 2.73]}}], "hops, with energies likewise": [{"hop": 1, "from form": 2, "to form": 2, "moves": ["Mo goes 2.04 Å along about ⟨001⟩, from Mo's site to Mo's site"], "saddle, eV": {"r²SCAN": 1.32, "PBEsol": 1.19, "RPBE": 1.15}}, {"hop": 2, "from form": 3, "to form": 2, "moves": ["Mo goes 2.59 Å along about ⟨201⟩, from Si's site to Mo's site"], "saddle, eV": {"r²SCAN": 1.71, "PBEsol": 1.66, "RPBE": 1.54}}, {"hop": 3, "from form": 2, "to form": 3, "moves": ["Mo goes 2.48 Å along about ⟨01-2⟩, from Mo's site to Si's site"], "saddle, eV": {"r²SCAN": 1.86, "PBEsol": 1.79, "RPBE": 1.68}, "r²SCAN Vineyard prefactor from form 1, THz": 52.0}, {"hop": 4, "from form": 2, "to form": 2, "moves": ["Si goes 4.12 Å along about ⟨111⟩, from Si's site to Si's site"], "saddle, eV": {"r²SCAN": 1.93, "PBEsol": 1.8, "RPBE": 1.77}, "r²SCAN Vineyard prefactor from form 1, THz": 13.0}], "directions": {"in any direction": {"the hops in one period of r²SCAN's route, each in some orientation and sense": [4, 1, 4, 1], "limiting hop": {"r²SCAN": 4, "PBEsol": 4, "RPBE": 4}, "migration barrier, eV": {"r²SCAN": 1.93, "PBEsol": 1.8, "RPBE": 1.77, "spread": "0.16 eV, or 9% of their mean size"}, "form 1 isn't on this route, whose barrier from its own lowest form is, in eV": {"r²SCAN": 1.82, "PBEsol": 1.69, "RPBE": 1.67}, "activation energy, with its formation, eV": {"r²SCAN": 7.12, "PBEsol": 7.08, "RPBE": 6.55, "spread": "0.57 eV, or 8% of their mean size"}, "r²SCAN migration volume": 1.5, "rates": {"r²SCAN unstable mode, i THz": 1.7, "r²SCAN Vineyard prefactor from form 1, in the fixed cell, THz": 13.0, "prefactor with thermal expansion, as used, THz": 22.0, "log10 of the passages over one such saddle each way, per second, over the number of defects in the lowest form": {"100 °C": {"r²SCAN": -12.7, "PBEsol": -11.0, "RPBE": -10.5, "spread": 2.2}, "300 °C": {"r²SCAN": -3.6, "PBEsol": -2.5, "RPBE": -2.2, "spread": 1.4}, "400 °C": {"r²SCAN": -1.1, "PBEsol": -0.1, "RPBE": 0.1, "spread": 1.2}}}, "log10 of the defect's own diffusion coefficient at 300 °C, in cm²/s": {"r²SCAN": -18.9, "PBEsol": -17.8, "RPBE": -17.5}, "limiting saddle, in r²SCAN": {"moving atoms": [{"element": "Si", "off the straight line": 1.14, "neighbours": {"Mo": "2 at 2.46, 2 at 2.57, 2 at 2.85, 2 at 3.10", "Si": "2 at 3.07"}, "Bader charge": -0.26, "Bader volume": 16.3}], "structure": {"elements, in order": "Si31Mo95", "positions": [[0.3934, 2.048, 1.2209], [7.3344, 2.4388, -2.4512], [4.8896, -0.0103, -4.8844], [7.3115, 2.4372, 2.4447], [4.8874, -0.0149, -0.0019], [17.1071, 2.4412, -2.4365], [4.895, -0.0078, 4.8919], [17.11, 7.3339, -7.3303], [4.876, 4.8677, 0.0044], [12.2167, 2.4352, -2.4708], [9.778, 0.0096, -4.9173], [12.2165, 2.4326, 2.4473], [9.7772, -0.0067, -0.0054], [12.2003, 2.4319, 7.3593], [9.7746, -0.0068, 4.9128], [12.2177, 7.3149, -2.4498], [9.7686, 4.8706, -4.8893], [12.2248, 7.3225, 2.4439], [9.7727, 4.8983, -0.0027], [21.9881, 7.3203, -2.4415], [9.7711, 4.8754, 4.8932], [17.1374, 2.4604, 2.4253], [14.6943, -0.0008, 0.0021], [17.0978, 7.3228, -2.4495], [14.6513, 4.8723, -4.8897], [17.0995, 7.3212, 2.4454], [14.6566, 4.8782, -0.0035], [17.1053, 7.3264, 7.3316], [14.655, 4.88, 4.8915], [21.9785, 7.2834, 2.4399], [19.5174, 4.8403, 0.0167], [9.7301, 2.4567, -6.1631], [21.961, 3.6462, 0.0224], [2.4794, 1.181, -0.0018], [3.6732, 0.0047, 2.4465], [11.0289, -0.0373, -7.324], [14.6504, 2.4345, 6.1095], [4.8929, 2.433, -1.2096], [17.0905, 3.6635, 4.881], [7.3272, 1.2154, -4.8942], [8.5566, 0.0009, -2.4496], [6.1117, -0.0057, -2.444], [4.8668, 2.429, 1.2278], [14.6341, 2.4276, -6.1183], [7.3329, 3.6637, 0.0011], [7.3324, 1.2229, -0.0023], [8.5548, -0.0082, 2.4421], [6.1068, -0.0082, 2.4417], [14.6593, 2.4338, -3.6784], [14.6664, 2.4309, -1.224], [17.1031, 3.6568, -4.884], [7.3383, 1.2151, 4.8886], [8.5742, -0.0024, 7.3692], [15.9007, 0.0029, -2.4322], [24.4256, 7.3199, 1.221], [14.6561, 7.3182, -6.1108], [26.899, 8.5567, 0.0015], [7.3319, 6.1149, 0.0021], [8.5462, 4.877, 2.4408], [15.8628, 4.8779, -7.328], [9.7741, 2.4323, -3.7008], [9.7791, 2.4377, -1.2325], [12.2122, 3.6357, -4.9273], [12.2233, 1.2154, -4.9167], [13.4445, -0.0032, -2.4342], [10.9997, -0.002, -2.4488], [9.7731, 2.4367, 1.221], [9.7722, 2.4307, 3.6744], [12.2181, 3.655, -0.0001], [12.2205, 1.2146, -0.0002], [13.4393, -0.0109, 2.439], [10.9952, -0.0106, 2.4422], [9.7776, 2.4358, 6.1427], [19.521, 2.4798, -1.1628], [12.2089, 3.6532, 4.8916], [12.2118, 1.2102, 4.8908], [3.6626, -0.0112, -2.4512], [10.9944, -0.0135, 7.3587], [19.5439, 7.3185, 6.1204], [9.7822, 7.3436, -1.2076], [21.9809, 8.5332, 4.8762], [12.207, 6.077, -4.8936], [13.4336, 4.8715, -2.444], [10.9948, 4.8716, -2.4466], [9.7808, 7.3431, 1.2142], [19.5447, 7.317, -6.1163], [12.2052, 8.5367, -0.0045], [12.218, 6.103, 0.0003], [13.4317, 4.8724, 2.4444], [10.9869, 4.8775, 2.4442], [19.5432, 7.3273, -3.6675], [19.5421, 7.3158, -1.2233], [21.989, 8.5472, -4.8746], [12.2155, 6.0982, 4.886], [13.4335, 4.8765, 7.3298], [20.7623, 4.8827, -2.4316], [14.667, 2.4353, 1.2159], [14.6619, 2.4357, 3.6653], [17.0848, 3.6703, -0.0054], [17.1907, 1.2176, 0.0208], [8.5636, 0.0167, -7.3482], [15.8855, -0.0048, 2.4418], [14.6581, 7.317, -3.6674], [14.6587, 7.3158, -1.2224], [17.1012, 8.5442, -4.8878], [17.0998, 6.0991, -4.8911], [18.3142, 4.8872, -2.439], [15.8771, 4.8798, -2.449], [14.6608, 7.3169, 1.221], [14.6619, 7.319, 3.6643], [17.1053, 8.546, -0.0025], [17.0934, 6.1115, -0.0023], [18.3074, 4.8929, 2.4474], [15.8661, 4.8843, 2.4443], [14.6607, 7.3196, 6.1094], [24.4274, 7.3216, -1.2151], [17.1062, 8.5441, 4.886], [17.0979, 6.1006, 4.8909], [8.553, 4.8746, -2.4419], [15.8786, 4.8779, 7.3331], [19.5424, 7.3108, 1.2261], [19.5468, 7.3113, 3.666], [21.9887, 8.5384, 0.003], [21.9825, 6.0922, 0.0002], [13.421, 4.8465, -7.3273], [20.76, 4.7871, 2.4213]]}}}}, "for reference, copper's vacancy, calculated alike": {"migration barrier, eV": {"r²SCAN": 0.81, "PBEsol": 0.82, "RPBE": 0.69}, "activation energy, with its formation, eV": {"r²SCAN": 1.96, "PBEsol": 2.07, "RPBE": 1.68}}, "run_times": ["r²SCAN relaxation of the crystal, and its stresses in each functional, in our DFT code (8 atoms): 29 s on 16 vCPUs (AMD EPYC).", "r²SCAN relaxation in our DFT code, 4 runs (126 to 128 atoms): 15 to 436 s each on 16 vCPUs (AMD EPYC).", "r²SCAN single point, with a search for lower electronic states, in our DFT code, 8 runs (126 to 128 atoms): 24 to 34 s each on one H200.", "PBEsol single point, with a search for lower electronic states, in our DFT code, 8 runs (126 to 128 atoms): 14 to 21 s each on one H200.", "RPBE single point, with a search for lower electronic states, in our DFT code, 8 runs (126 to 128 atoms): 15 to 26 s each on one H200.", "r²SCAN vibrations in our DFT code, 4 runs (126 to 128 atoms): 13 to 757 s each on one H200.", "search for forms and paths on a learned potential (126 atoms): 2,247 s on 16 vCPUs (AMD EPYC).", "r²SCAN single points on proposed structures in our DFT code, 5 runs (126 atoms): 420 to 628 s each on 16 vCPUs (AMD EPYC, Intel Xeon).", "r²SCAN climbing-image elastic band in our DFT code, 2 runs (126 atoms): 729 to 1,834 s each on 16 vCPUs (AMD EPYC).", "r²SCAN relaxation in our DFT code (126 atoms): 10 s on one H200.", "r²SCAN climbing-image elastic band in our DFT code, 3 runs (126 atoms): 43 to 50 s each on one H200."]}